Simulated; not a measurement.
{"material": "Pnma YScO₃(100) on P-43m Cu₃TaS₄(110)", "family": "junctions of semiconductors and insulators", "design": {"substrate": "Cu3TaS4", "film": "YScO3", "fit": 1}, "method": "One abrupt interface between two stoichiometric slabs in vacuum, at 0 K, with the film strained to the substrate. Indices are on the axes of each space group's standard setting. Each crystal was relaxed beforehand in r²SCAN+rVV10 in VASP. The learned potential PET-MAD ranked its faces and endings, and with D3 chose the arrangement, and but for magnetic metals and some other magnets set the film's thinning and inner displacements and each slab's far face, which DFT holds as they are. r²SCAN+rVV10 in our DFT code (PAW, 480 eV, dipole correction) relaxed up to 6 Å on each side of the interface, and the same atoms of each slab alone, for up to three pairs of endings. The values are those of the pair with the highest work of separation less the cost of its two cuts, which is the potential's less what the bare slabs gain in DFT. Band edges are those of the unstrained bulk crystals in HSE06, plus any spin–orbit shift from r²SCAN in VASP, lined up by the atoms' potentials in each slab's middle, and followed to the interface along any field there.", "check_against_measurements": {"summary": "The valence offsets were compared with published measurements on 103 pairs, whatever face was measured, and the conduction offsets on 40, many of them derived from measured gaps. They were 0.91 and 0.93 eV off (root mean square). Half of the valence offsets were within 0.38 eV, but 19 missed by over 1 eV, and the worst by 3.9 eV. Sorted afterwards, those with a face that is said to be made neutral by a partly filled plane, or with a warning of a field, did no better than predicting no change, and those with a gap of over 6 eV were about 1.2 eV off. The work and the dipole are unchecked. About a fifth of the library was added after this comparison: most of its magnets, ordered alloys and semimetals, every crystal of over 24 atoms, and those with Pr, Nd or a noble gas.", "properties": {"valence offset": {"bar": "missed, with a mean error in a change of 0.92 eV, against a bar of 0.35 and 1.76 for predicting no change", "least_change_taken_as_resolved": "0.95 eV"}, "conduction offset": {"bar": "missed, with a mean error in a change of 0.70 eV, against a bar of 0.35 and 1.42 for predicting no change", "least_change_taken_as_resolved": "0.95 eV"}}}, "warnings": ["Nothing tests how far the two crystals would react in time, or whether this interface could be grown. Other faces, endings or oxygen contents can give very different values."], "caution": "Some of these results are doubtful; see the notes after them.", "substrate": {"formula": "Cu3TaS4", "space_group": "P-43m", "lattice_lengths_A": [5.448, 5.448, 5.448], "face": "(110)", "cells_in_the_ending": 1, "outer_planes_before_relaxing": "CuS, CuTaS₂ at 1.9 Å (the cut goes through a plane of Cu₂S₂, and leaves it partly filled, with CuS)", "on_the_relaxed_bare_face": "each element's outermost atom lies at a depth of 0.0 Å for S, 0.4 Å for Cu and 1.8 Å for Ta", "hse06_gap_eV": 2.85, "r2scan_rvv10_gap_without_spin_orbit_coupling_eV": 2.06, "spin_orbit_coupling_included": true, "bare_ionisation_energy_eV": 5.61, "bare_electron_affinity_eV": 2.76}, "film": {"formula": "YScO3", "space_group": "Pnma", "lattice_lengths_A": [5.715, 7.888, 5.417], "face": "(100)", "cells_in_the_ending": 1, "outer_planes_before_relaxing": "O₂, YO at 0.8 Å, Sc₂ at 1.1 Å, YO at 1.4 Å", "on_the_relaxed_bare_face": "each element's outermost atom lies at a depth of 0.0 Å for O, 0.7 Å for Y and 0.9 Å for Sc", "note": "The lattice lengths are the unstrained crystal's, and the bare levels the strained film's.", "hse06_gap_eV": 6.3, "r2scan_rvv10_gap_without_spin_orbit_coupling_eV": 5.03, "spin_orbit_coupling_included": true, "bare_ionisation_energy_eV": 7.15, "bare_electron_affinity_eV": 0.85}, "fit": "1 cell of YScO₃(100) on 1 of Cu₃TaS₄(110), with [001] along [001], in 42.0 Å² and 110 atoms; the film is strained by +0.6% and −2.3% in the plane and +0.8% along its normal", "values": {"valence_offset_eV": -1.53, "conduction_offset_eV": 1.92, "work_of_separation_J_per_m2": 1.14, "shortest_distance_across_A": 1.8, "interface_dipole_eV": 0.01, "alignment": "straddling (type I), with the lower conduction edge in Cu₃TaS₄ and the higher valence edge in Cu₃TaS₄"}, "standard_errors": {}, "definitions": {"valence_offset_eV": "The film's valence edge less the substrate's.", "conduction_offset_eV": "The film's conduction edge less the substrate's.", "work_of_separation_J_per_m2": "The energy to part the interface into two relaxed slabs, with the film still strained.", "shortest_distance_across_A": "The shortest distance between an atom of the substrate and one of the film.", "interface_dipole_eV": "How far joining raises the film's levels against the substrate's, from where a common vacuum level puts them."}, "search": ["the learned potential PET-MAD, with D3's dispersion, relaxed 32 placings, and has a work of separation of 1.26 J/m² for this one", "Cu₃TaS₄ ends, before relaxing and in one cell of its face, in CuS, CuTaS₂ at 1.9 Å (the cut goes through a plane of Cu₂S₂, and leaves it partly filled, with CuS)", "YScO₃ ends, before relaxing and in one cell of its face, in O₂, YO at 0.8 Å, Sc₂ at 1.1 Å, YO at 1.4 Å"], "other_endings": [], "bonding": "shortest distance across 1.80 Å (O–Cu, the film's atom first); contacts within 1.17 times their covalent radii and 0.7 Å of both atoms' shortest: O–Cu 2.4 per nm² at 1.80 Å, Y–S 2.4 per nm² at 2.87 Å", "structure": {"cell_A": [[5.448, 0.0, 0.0], [0.0, 7.705, 0.0], [0.0, 0.0, 53.76]], "symbols": "Cu S Cu Ta S S S Cu Cu S Cu Ta S S S Cu Cu S Cu Ta S S S Cu Cu S Cu Ta S S S Cu Cu S Cu Ta S S S Cu O O Y O Sc Sc O Y O O O O Y O Sc Sc O Y O O O O Y O Sc Sc O Y O O O O Y O Sc Sc O Y O O O O Y O Sc Sc O Y O O O O Y O Sc Sc O Y O O O O Y O Sc Sc O Y O O", "substrate_atoms": 40, "positions_from_the_learned_potential_A": [[2.97, 6.0, 7.52], [4.17, 4.21, 7.07], [0.02, 3.92, 8.98], [2.74, 3.85, 8.88], [1.4, 5.8, 9.07], [1.37, 2.04, 8.93], [4.04, 3.8, 10.8], [2.65, 1.92, 10.84], [2.78, 5.72, 10.92], [4.05, 7.7, 10.92], [0.0, 0.0, 12.8], [2.72, 0.0, 12.8], [1.39, 1.89, 12.8], [1.39, 5.82, 12.8], [4.06, 0.0, 14.68], [2.72, 5.78, 14.72], [2.72, 1.93, 14.72], [4.06, 3.85, 14.76], [0.0, 3.85, 16.65], [2.72, 3.85, 16.65], [1.39, 5.74, 16.65], [1.39, 1.97, 16.65], [4.06, 3.85, 18.53], [2.72, 1.93, 18.58], [2.72, 5.78, 18.58], [4.06, 0.0, 18.62], [0.0, 0.0, 20.5], [2.72, 0.0, 20.5], [1.39, 1.89, 20.5], [1.39, 5.82, 20.5], [4.05, 7.69, 22.39], [2.83, 5.7, 22.34], [2.63, 1.89, 22.49], [4.0, 3.76, 22.56], [5.42, 3.71, 24.33], [2.69, 3.86, 24.47], [1.24, 5.66, 24.0], [1.44, 1.97, 24.45], [4.15, 3.92, 26.31], [1.56, 5.97, 26.04], [3.03, 2.14, 46.69], [3.03, 5.7, 46.69], [2.38, 0.07, 46.02], [0.17, 3.92, 46.29], [4.84, 5.72, 45.82], [4.84, 2.11, 45.82], [4.5, 0.07, 45.66], [2.22, 3.92, 45.66], [1.16, 1.48, 44.73], [1.16, 6.35, 44.73], [4.0, 2.47, 44.06], [4.0, 5.36, 44.06], [5.15, 0.06, 43.4], [1.56, 3.92, 43.39], [2.26, 5.83, 43.02], [2.26, 2.01, 43.02], [2.98, 0.07, 42.76], [4.92, 3.92, 42.62], [0.61, 1.48, 41.89], [0.6, 6.35, 41.89], [3.31, 2.49, 41.24], [3.31, 5.34, 41.24], [2.21, 0.06, 40.52], [0.28, 3.92, 40.48], [5.02, 5.84, 40.14], [5.02, 1.99, 40.14], [4.31, 0.06, 39.81], [2.38, 3.92, 39.77], [1.28, 1.49, 39.05], [1.28, 6.34, 39.05], [4.0, 2.49, 38.36], [4.0, 5.34, 38.36], [5.1, 0.06, 37.64], [1.59, 3.92, 37.6], [2.3, 5.84, 37.26], [2.3, 1.99, 37.27], [3.0, 0.06, 36.93], [4.94, 3.92, 36.89], [0.59, 1.49, 36.17], [0.59, 6.34, 36.17], [3.31, 2.49, 35.48], [3.31, 5.34, 35.48], [2.21, 0.06, 34.76], [0.28, 3.92, 34.72], [5.02, 5.84, 34.39], [5.02, 1.99, 34.39], [4.31, 0.06, 34.05], [2.38, 3.92, 34.01], [1.28, 1.49, 33.29], [1.28, 6.34, 33.29], [3.99, 2.49, 32.64], [3.99, 5.34, 32.64], [5.12, 0.07, 31.89], [1.61, 3.92, 31.82], [2.33, 5.85, 31.5], [2.32, 1.98, 31.53], [3.02, 0.06, 31.18], [4.92, 3.9, 31.14], [0.59, 1.51, 30.45], [0.59, 6.33, 30.45], [3.41, 2.47, 29.78], [3.42, 5.31, 29.79], [2.36, 0.15, 28.96], [0.21, 3.93, 29.0], [5.12, 5.92, 28.71], [5.17, 1.92, 28.62], [4.4, 0.06, 28.28], [2.28, 3.85, 28.43], [1.52, 1.81, 27.82], [1.54, 6.08, 27.84]], "relaxed_positions_A": [[2.97, 6.0, 7.52], [4.17, 4.21, 7.07], [0.02, 3.92, 8.98], [2.74, 3.85, 8.88], [1.4, 5.8, 9.07], [1.37, 2.04, 8.93], [4.04, 3.8, 10.8], [2.65, 1.92, 10.84], [2.78, 5.72, 10.92], [4.05, 7.7, 10.92], [0.0, 0.0, 12.8], [2.72, 0.0, 12.8], [1.39, 1.89, 12.8], [1.39, 5.82, 12.8], [4.06, 0.0, 14.68], [2.72, 5.78, 14.72], [2.72, 1.93, 14.72], [4.06, 3.85, 14.76], [0.0, 3.85, 16.65], [2.72, 3.85, 16.65], [1.39, 5.74, 16.65], [1.39, 1.97, 16.65], [4.06, 3.85, 18.53], [2.72, 1.93, 18.58], [2.72, 5.78, 18.58], [4.06, 0.0, 18.62], [0.0, 0.0, 20.5], [2.72, 0.0, 20.5], [1.39, 1.89, 20.5], [1.39, 5.82, 20.5], [4.05, 7.69, 22.39], [2.79, 5.71, 22.36], [2.65, 1.9, 22.49], [3.99, 3.77, 22.53], [5.41, 3.74, 24.31], [2.67, 3.86, 24.44], [1.23, 5.69, 24.03], [1.4, 1.97, 24.41], [4.11, 3.93, 26.27], [1.6, 5.95, 26.07], [3.06, 2.13, 46.74], [3.06, 5.69, 46.74], [2.41, 0.06, 46.07], [0.2, 3.91, 46.34], [4.87, 5.72, 45.87], [4.87, 2.1, 45.87], [4.53, 0.06, 45.71], [2.24, 3.91, 45.71], [1.19, 1.48, 44.78], [1.19, 6.34, 44.78], [4.03, 2.47, 44.11], [4.03, 5.36, 44.11], [5.18, 0.06, 43.46], [1.58, 3.91, 43.44], [2.29, 5.82, 43.07], [2.28, 2.0, 43.07], [3.01, 0.06, 42.81], [4.95, 3.91, 42.67], [0.63, 1.48, 41.94], [0.63, 6.34, 41.94], [3.34, 2.48, 41.29], [3.34, 5.34, 41.29], [2.24, 0.06, 40.57], [0.31, 3.91, 40.53], [5.05, 5.84, 40.2], [5.05, 1.98, 40.2], [4.34, 0.06, 39.86], [2.4, 3.91, 39.82], [1.3, 1.49, 39.1], [1.3, 6.33, 39.1], [4.03, 2.48, 38.41], [4.03, 5.34, 38.41], [5.13, 0.06, 37.69], [1.61, 3.91, 37.65], [2.32, 5.84, 37.32], [2.32, 1.98, 37.32], [3.03, 0.06, 36.98], [4.96, 3.91, 36.94], [0.62, 1.49, 36.22], [0.61, 6.33, 36.22], [3.34, 2.48, 35.53], [3.34, 5.34, 35.53], [2.24, 0.06, 34.81], [0.31, 3.91, 34.77], [5.05, 5.84, 34.44], [5.05, 1.98, 34.44], [4.34, 0.06, 34.1], [2.4, 3.91, 34.07], [1.3, 1.49, 33.34], [1.3, 6.33, 33.34], [4.02, 2.48, 32.68], [4.02, 5.33, 32.68], [5.14, 0.07, 31.96], [1.63, 3.91, 31.85], [2.35, 5.84, 31.56], [2.34, 1.98, 31.58], [3.05, 0.06, 31.22], [4.94, 3.89, 31.18], [0.62, 1.5, 30.49], [0.63, 6.34, 30.49], [3.43, 2.46, 29.82], [3.44, 5.31, 29.83], [2.37, 0.14, 29.02], [0.2, 3.92, 29.01], [5.13, 5.93, 28.77], [5.19, 1.9, 28.68], [4.41, 0.06, 28.32], [2.29, 3.85, 28.49], [1.54, 1.81, 27.87], [1.55, 6.07, 27.86]], "largest_force_eV_per_A": 0.066}, "notes_on_the_results": {"warnings": ["Cu₃TaS₄'s bare levels, and so the dipole, are those of its partly filled plane, and may be far from a real surface's. So may the line-up, where the crystals hardly bond.", "The crystals have begun to react or mix, and the values include that. These atoms have lost at least half of their shortest bonds to their own crystal, and are bonded to the other: 1 Cu of Cu₃TaS₄ (from S to O)."]}, "run_times": ["structure search with the learned potential PET-MAD and D3 (110 atoms): 269 s on 16 vCPUs (AMD EPYC).", "r²SCAN+rVV10 potentials and edges of a bulk crystal in our DFT code, 2 runs (8 to 20 atoms): 9 to 13 s each on 16 vCPUs (AMD EPYC).", "HSE06 band edges of a bulk crystal in our DFT code (8 atoms): 15 s on 16 vCPUs (AMD EPYC).", "HSE06 band edges of a bulk crystal in our DFT code (20 atoms): 14 s on 60 vCPUs (AMD EPYC).", "r²SCAN+rVV10 relaxation of a slab in our DFT code, 3 runs (40 to 110 atoms): 43 to 503 s each on 16 vCPUs (Intel Xeon).", "r²SCAN+rVV10 single point of a slab in our DFT code, 3 runs (40 to 110 atoms): 30 to 259 s each on 16 vCPUs (AMD EPYC, Intel Xeon)."]}